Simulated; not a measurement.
{"material": "amorphous Si₆₅Sc₂₇Ta₈ oxide", "family": "silicate, aluminate and oxynitride glasses", "design": {"Al": 0, "Mg": 0, "Sr": 0, "La": 0, "Y": 0, "Sc": 27, "Ta": 8, "Ti": 0, "nitrogen": 0}, "nominal_atomic_percent": {"Si": 22.38, "Sc": 9.29, "Ta": 2.75, "O": 65.58}, "method": "One small cell of this glass, which a learned potential quenched from the melt. r²SCAN in the DFT code relaxed the atoms without spin, in a cell whose volume the potential had set, and HSE06 was run on the result. A gap lies between a cell's highest filled and lowest empty levels at Γ, so tail and defect states count. The formation energy is from the elements' crystals and O₂ and N₂ molecules, with no correction. The quench is many orders of magnitude faster than any real melt's, and the glass has no hydrogen or pores, so a deposited film may be denser or lighter. This composition may crystallise or unmix when it is really melted.", "check_against_measurements": "None of these values has been checked against measurements.", "atoms_in_the_cell": {"O": 53, "Sc": 8, "Si": 18, "Ta": 2}, "shows_crystalline_order": false, "formation_energy_ev_per_atom": -3.104, "r2scan_gap_ev": 4.735, "hse06_gap_ev": 5.999, "relaxation": {"converged": true, "steps": 8, "energy_change_ev": -0.137, "largest_force_left_ev_per_angstrom": 0.032}, "structure_from_the_learned_potential": {"cubic_cell_side_angstrom": 10.521, "positions_angstrom": {"O": [[1.148, 0.399, 4.793], [6.965, 5.151, 0.986], [8.887, 9.83, 5.343], [6.94, 5.992, 3.468], [5.126, 7.22, 7.537], [9.239, 5.008, 2.463], [2.866, 8.625, 4.033], [9.414, 1.623, 6.062], [7.282, 3.404, 2.937], [5.023, 6.117, 9.954], [7.125, 8.842, 7.717], [4.793, 2.328, 6.613], [1.391, 8.451, 9.97], [7.6, 8.486, 3.006], [8.21, 1.02, 3.631], [8.543, 7.225, 9.465], [9.824, 9.007, 8.009], [4.597, 0.381, 4.66], [8.247, 1.575, 1.162], [2.714, 6.636, 2.303], [4.008, 8.544, 9.587], [7.749, 6.544, 6.894], [1.363, 4.479, 2.974], [5.853, 1.274, 2.432], [1.299, 8.456, 6.316], [7.01, 1.59, 8.424], [5.115, 0.563, 10.227], [6.209, 7.907, 5.227], [6.902, 4.501, 8.993], [10.399, 2.651, 2.154], [2.285, 2.691, 9.545], [0.413, 8.598, 3.681], [3.132, 4.443, 6.797], [1.17, 0.69, 7.972], [0.171, 5.722, 8.34], [8.64, 3.867, 6.99], [7.826, 9.796, 9.797], [6.019, 4.583, 5.996], [3.721, 5.307, 4.198], [2.75, 6.454, 8.536], [5.094, 7.835, 2.827], [5.094, 10.347, 7.297], [0.026, 1.492, 10.261], [5.001, 3.536, 0.132], [0.702, 3.337, 6.999], [3.269, 1.156, 2.344], [3.061, 9.08, 1.511], [6.832, 1.192, 5.784], [9.945, 3.704, 4.621], [10.374, 0.084, 1.981], [1.458, 6.423, 4.678], [2.466, 0.295, 10.246], [4.377, 2.854, 3.987]], "Sc": [[8.655, 5.579, 8.315], [6.738, 3.277, 7.372], [3.868, 1.942, 0.362], [1.789, 4.418, 8.22], [1.67, 10.431, 3.083], [9.188, 9.469, 3.308], [0.267, 10.335, 6.492], [0.914, 7.57, 8.278]], "Si": [[7.596, 4.941, 2.452], [8.282, 0.781, 5.257], [9.887, 1.439, 1.206], [10.345, 3.977, 3.081], [4.22, 7.038, 8.878], [2.726, 9.178, 10.406], [7.355, 1.872, 2.487], [9.889, 3.225, 6.176], [8.457, 8.659, 8.788], [5.934, 4.795, 10.291], [3.526, 7.99, 2.644], [1.408, 1.301, 9.403], [6.534, 7.562, 6.779], [5.227, 0.861, 6.087], [1.471, 8.032, 4.773], [2.309, 5.637, 3.532], [4.505, 1.395, 3.367], [6.482, 7.544, 3.651]], "Ta": [[6.266, 0.027, 8.905], [4.358, 4.044, 5.504]]}}, "structure_relaxed_by_dft": {"cubic_cell_side_angstrom": 10.521, "positions_angstrom": {"O": [[1.212, 0.458, 4.798], [6.959, 5.174, 0.982], [8.966, 9.809, 5.294], [6.867, 5.941, 3.492], [5.156, 7.19, 7.574], [9.205, 5.042, 2.494], [2.86, 8.632, 4.027], [9.406, 1.601, 6.084], [7.284, 3.38, 2.896], [4.96, 6.091, 9.965], [7.13, 8.866, 7.678], [4.868, 2.346, 6.572], [1.383, 8.449, 9.989], [7.621, 8.412, 3.025], [8.256, 1.017, 3.627], [8.564, 7.247, 9.431], [9.833, 9.043, 7.989], [4.552, 0.409, 4.665], [8.249, 1.529, 1.155], [2.697, 6.638, 2.31], [4.001, 8.539, 9.576], [7.777, 6.557, 6.872], [1.318, 4.502, 2.964], [5.886, 1.209, 2.453], [1.291, 8.484, 6.309], [6.99, 1.585, 8.418], [5.118, 0.583, 10.222], [6.185, 7.882, 5.235], [6.876, 4.535, 8.992], [10.352, 2.683, 2.134], [2.285, 2.686, 9.55], [0.423, 8.633, 3.68], [3.185, 4.391, 6.854], [1.207, 0.675, 7.985], [0.173, 5.737, 8.296], [8.617, 3.87, 6.98], [7.813, 9.804, 9.768], [5.984, 4.657, 6.069], [3.664, 5.279, 4.221], [2.721, 6.469, 8.511], [5.09, 7.809, 2.83], [5.056, 10.365, 7.316], [0.027, 1.493, 10.263], [5.005, 3.534, 0.159], [0.682, 3.327, 6.998], [3.294, 1.2, 2.35], [3.074, 9.065, 1.511], [6.844, 1.068, 5.773], [9.937, 3.673, 4.622], [10.404, 0.105, 1.994], [1.428, 6.441, 4.676], [2.464, 0.289, 10.282], [4.521, 2.886, 3.962]], "Sc": [[8.654, 5.616, 8.314], [6.734, 3.313, 7.392], [3.873, 1.954, 0.341], [1.779, 4.434, 8.196], [1.692, 10.447, 3.104], [9.2, 9.442, 3.277], [0.31, 10.353, 6.481], [0.893, 7.583, 8.282]], "Si": [[7.568, 4.93, 2.452], [8.307, 0.742, 5.248], [9.892, 1.435, 1.21], [10.307, 3.99, 3.084], [4.192, 7.03, 8.875], [2.723, 9.166, 10.412], [7.371, 1.834, 2.484], [9.864, 3.209, 6.183], [8.463, 8.685, 8.758], [5.915, 4.81, 10.299], [3.524, 7.984, 2.647], [1.418, 1.292, 9.414], [6.54, 7.55, 6.789], [5.232, 0.844, 6.083], [1.465, 8.046, 4.775], [2.275, 5.65, 3.535], [4.536, 1.42, 3.369], [6.466, 7.513, 3.669]], "Ta": [[6.248, 0.025, 8.894], [4.375, 4.053, 5.517]]}}, "run_times": ["a learned potential's quench at 7 K/ps in LAMMPS, 4 melts to a run, 4 runs (398 to 401 atoms): 3,084 to 3,155 s each on 4 vCPUs (AMD EPYC).", "a learned potential's quench of 6 small cells in LAMMPS (81 atoms): 180 s on 4 vCPUs (AMD EPYC).", "r²SCAN relaxation, 6 runs (81 to 82 atoms): 29 to 132 s each on 16 vCPUs (AMD EPYC, Intel Xeon).", "r²SCAN single point, 6 runs (81 to 82 atoms): 6 to 22 s each on 16 vCPUs (AMD EPYC, Intel Xeon).", "HSE06 single point, 6 runs (81 to 82 atoms): 16 to 84 s each on 16 vCPUs (AMD EPYC, Intel Xeon)."]}